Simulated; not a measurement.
{"material": "I4/mmm Ba₄As₂O(001) on Ia-3 Gd₂O₃(110)", "family": "junctions of semiconductors and insulators", "design": {"substrate": "Gd2O3", "film": "Ba4As2O", "fit": 1}, "method": "One abrupt interface between two stoichiometric slabs in vacuum, at 0 K, with the film strained to the substrate. Indices are on the axes of each space group's standard setting. Each crystal was relaxed beforehand in r²SCAN+rVV10 in VASP. The learned potential PET-MAD ranked its faces and endings, and with D3 chose the arrangement, and but for magnetic metals and some other magnets set the film's thinning and inner displacements and each slab's far face, which DFT holds as they are. r²SCAN+rVV10 in our DFT code (PAW, 480 eV, dipole correction) relaxed up to 6 Å on each side of the interface, and the same atoms of each slab alone, for up to three pairs of endings. The values are those of the pair with the highest work of separation less the cost of its two cuts, which is the potential's less what the bare slabs gain in DFT. Band edges are those of the unstrained bulk crystals in HSE06, plus any spin–orbit shift from r²SCAN in VASP, lined up by the atoms' potentials in each slab's middle, and followed to the interface along any field there.", "check_against_measurements": {"summary": "The valence offsets were compared with published measurements on 103 pairs, whatever face was measured, and the conduction offsets on 40, many of them derived from measured gaps. They were 0.91 and 0.93 eV off (root mean square). Half of the valence offsets were within 0.38 eV, but 19 missed by over 1 eV, and the worst by 3.9 eV. Sorted afterwards, those with a face that is said to be made neutral by a partly filled plane, or with a warning of a field, did no better than predicting no change, and those with a gap of over 6 eV were about 1.2 eV off. The work and the dipole are unchecked. About a fifth of the library was added after this comparison: most of its magnets, ordered alloys and semimetals, every crystal of over 24 atoms, and those with Pr, Nd or a noble gas.", "properties": {"valence offset": {"bar": "missed, with a mean error in a change of 0.92 eV, against a bar of 0.35 and 1.76 for predicting no change", "least_change_taken_as_resolved": "0.95 eV"}, "conduction offset": {"bar": "missed, with a mean error in a change of 0.70 eV, against a bar of 0.35 and 1.42 for predicting no change", "least_change_taken_as_resolved": "0.95 eV"}}}, "known_limit": "Where our DFT code holds a lanthanide's 4f shell in the core, it uses pslibrary's PAW files with an added f projector. That projector was set by agreement with VASP, so a repeat in VASP isn't wholly independent. Our DFT code often warns that a k-mesh, which is shifted off Γ, lacks the crystal's symmetry. For 107 bulk crystals with that warning, the HSE06 gaps were within 0.1 eV of VASP's. Its effect on the slabs is untested.", "warnings": ["The 4f electrons of Gd are held in the core, as for a trivalent atom, by pslibrary's PAW files with an added f projector that was set by agreement with VASP.", "Only those faces of Gd₂O₃ that have small cells were tried, so it may have one of lower energy.", "Nothing tests how far the two crystals would react in time, or whether this interface could be grown. Other faces, endings or oxygen contents can give very different values."], "substrate": {"formula": "Gd2O3", "space_group": "Ia-3", "lattice_lengths_A": [10.717, 10.717, 10.717], "face": "(110)", "cells_in_the_ending": 1, "outer_planes_before_relaxing": "Gd₃O₃, GdO₃ at 0.4 Å, GdO₃ at 1.9 Å, Gd₃O₂ at 2.2 Å", "on_the_relaxed_bare_face": "each element's outermost atom lies at a depth of 0.0 Å for O and 0.0 Å for Gd", "hse06_gap_eV": 5.39, "r2scan_rvv10_gap_without_spin_orbit_coupling_eV": 4.34, "spin_orbit_coupling_included": true, "bare_ionisation_energy_eV": 5.69, "bare_electron_affinity_eV": 0.3}, "film": {"formula": "Ba4As2O", "space_group": "I4/mmm", "lattice_lengths_A": [5.136, 5.136, 17.242], "face": "(001)", "cells_in_the_ending": 1, "outer_planes_before_relaxing": "Ba, As at 0.7 Å", "on_the_relaxed_bare_face": "each element's outermost atom lies at a depth of 0.0 Å for Ba, 0.6 Å for As and 2.5 Å for O", "note": "The lattice lengths are the unstrained crystal's, and the bare levels the strained film's.", "hse06_gap_eV": 1.13, "r2scan_rvv10_gap_without_spin_orbit_coupling_eV": 0.94, "spin_orbit_coupling_included": true, "bare_ionisation_energy_eV": 3.4, "bare_electron_affinity_eV": 2.27}, "fit": "6 cells of Ba₄As₂O(001) on 2 of Gd₂O₃(110), with [010] along [001], in 162.4 Å² and 326 atoms; the film is strained by +4.3% and −1.6% in the plane and −0.6% along its normal", "values": {"valence_offset_eV": 3.01, "conduction_offset_eV": -1.25, "work_of_separation_J_per_m2": 1.29, "shortest_distance_across_A": 2.51, "interface_dipole_eV": 0.73, "alignment": "straddling (type I), with the lower conduction edge in Ba₄As₂O and the higher valence edge in Ba₄As₂O"}, "standard_errors": {"work_of_separation_J_per_m2": 0.02, "valence_offset_eV": 0.05, "conduction_offset_eV": 0.05, "interface_dipole_eV": 0.05, "shortest_distance_across_A": 0.02}, "definitions": {"valence_offset_eV": "The film's valence edge less the substrate's.", "conduction_offset_eV": "The film's conduction edge less the substrate's.", "work_of_separation_J_per_m2": "The energy to part the interface into two relaxed slabs, with the film still strained.", "shortest_distance_across_A": "The shortest distance between an atom of the substrate and one of the film.", "interface_dipole_eV": "How far joining raises the film's levels against the substrate's, from where a common vacuum level puts them.", "standard_errors": "Rough allowances for tied endings, a field in a slab, charge in r²SCAN's bands or a semimetal's gap on the k-mesh. They aren't statistical, and leave out the method's own error."}, "search": ["the learned potential PET-MAD, with D3's dispersion, relaxed 32 placings of 2 pairs of endings, and has a work of separation of 1.33 J/m² for this one", "Gd₂O₃ ends, before relaxing and in one cell of its face, in Gd₃O₃, GdO₃ at 0.4 Å, GdO₃ at 1.9 Å, Gd₃O₂ at 2.2 Å", "Ba₄As₂O ends, before relaxing and in one cell of its face, in Ba, As at 0.7 Å", "the potential has no spin, and was given Y in place of Gd"], "other_endings": ["in the same DFT with Gd₂O₃ ending in GdO₃, Gd₃O₂ at 0.4 Å, O at 0.6 Å, Gd₃O₃ at 2.1 Å, which ranks 0.05 J/m² behind: valence offset +3.12 eV, conduction offset −1.14 eV, dipole +0.63 eV and work of separation 1.25 J/m², with a bare ionisation energy of 5.90 eV for Gd₂O₃ and Ba–O nearest across (its joined cell's furthest atom, of Ba, moved 0.90 Å)", "another pair of endings ties with the first, in this ranking or in the potential's alone, so its values could have come first"], "bonding": "shortest distance across 2.51 Å (Ba–O, the film's atom first); contacts within 1.17 times their covalent radii and 0.7 Å of both atoms' shortest: Ba–O 6.2 per nm² at 2.51–3.02 Å, As–Gd 4.3 per nm² at 2.89–3.27 Å", "structure": {"cell_A": [[6.187, 8.75, 0.0], [-12.375, 8.75, 0.0], [0.0, 0.0, 56.0]], "symbols": "O Gd O O Gd Gd O O Gd O Gd O O O Gd Gd O O O Gd O Gd O O Gd Gd O O Gd O Gd O O O Gd Gd O O O Gd O Gd O O Gd Gd O O Gd O Gd O O O Gd Gd O O O Gd O Gd O O Gd Gd O O Gd O Gd O O O Gd Gd O O O Gd O Gd O O Gd Gd O O Gd O Gd O O O Gd Gd O O O Gd O Gd O O Gd Gd O O Gd O Gd O O O Gd Gd O O O Gd O Gd O O Gd Gd O O Gd O Gd O O O Gd Gd O O O Gd O Gd O O Gd Gd O O Gd O Gd O O O Gd Gd O O O Gd O Gd O O Gd Gd O O Gd O Gd O O O Gd Gd O O O Gd O Gd O O Gd Gd O O Gd O Gd O O O Gd Gd O O O Gd Ba As Ba Ba O As Ba Ba As Ba Ba O As Ba Ba As Ba Ba O As Ba Ba As Ba Ba O As Ba Ba As Ba Ba O As Ba Ba As Ba Ba O As Ba Ba As Ba Ba O As Ba Ba As Ba Ba O As Ba Ba As Ba Ba O As Ba Ba As Ba Ba O As Ba Ba As Ba Ba O As Ba Ba As Ba Ba O As Ba Ba As Ba Ba O As Ba Ba As Ba Ba O As Ba Ba As Ba Ba O As Ba Ba As Ba Ba O As Ba Ba As Ba Ba O As Ba Ba As Ba Ba O As Ba", "substrate_atoms": 200, "positions_from_the_learned_potential_A": [[0.88, 4.3, 6.74], [-8.03, 8.96, 6.94], [-8.52, 11.08, 6.81], [-5.66, 14.73, 6.97], [1.56, 2.26, 7.11], [4.66, 6.6, 7.13], [2.48, 7.08, 7.02], [-3.74, 10.77, 7.31], [-1.24, 4.23, 7.28], [-10.09, 8.77, 7.34], [1.75, 5.41, 8.43], [5.31, 7.93, 8.65], [-7.05, 9.6, 8.72], [-8.29, 14.04, 8.71], [-7.91, 11.79, 8.81], [-1.75, 7.35, 8.72], [-5.69, 12.17, 8.94], [2.13, 3.16, 9.01], [-0.47, 5.47, 8.96], [-4.81, 10.03, 9.05], [-0.74, 8.64, 10.36], [4.43, 6.73, 10.48], [2.1, 6.54, 10.44], [-0.47, 2.34, 10.62], [-1.54, 4.38, 10.7], [-7.74, 8.75, 10.71], [-5.71, 15.17, 10.76], [-8.28, 10.97, 10.93], [-10.62, 10.79, 10.92], [-5.44, 8.83, 11.01], [-1.35, 7.52, 12.3], [-5.7, 12.02, 12.37], [-8.27, 14.39, 12.38], [-0.49, 5.32, 12.46], [1.74, 5.74, 12.53], [-4.45, 10.12, 12.53], [2.08, 3.5, 12.61], [0.86, 7.94, 12.69], [-11.52, 9.57, 12.7], [-7.93, 12.17, 12.77], [3.95, 8.74, 14.11], [-4.83, 13.26, 14.19], [-2.35, 6.8, 14.2], [-8.54, 10.62, 14.33], [-7.73, 15.31, 14.43], [1.55, 2.19, 14.43], [-0.74, 2.5, 14.52], [2.35, 6.32, 14.65], [1.74, 8.61, 14.67], [-7.04, 13.13, 14.75], [-4.45, 9.71, 16.09], [2.24, 3.55, 16.16], [-0.86, 5.19, 16.17], [-11.36, 9.63, 16.25], [-1.74, 7.38, 16.32], [-7.93, 11.76, 16.32], [0.49, 7.81, 16.39], [5.18, 7.49, 16.48], [-6.68, 9.86, 16.49], [1.35, 5.61, 16.56], [-6.93, 13.05, 17.9], [1.35, 2.32, 17.98], [-4.1, 10.89, 17.99], [2.6, 6.7, 18.12], [-7.73, 8.75, 18.22], [-1.55, 4.38, 18.22], [-8.79, 10.8, 18.31], [-2.08, 6.61, 18.44], [-7.54, 15.18, 18.46], [0.74, 4.45, 18.54], [-7.53, 11.9, 19.85], [0.44, 7.66, 19.88], [-11.35, 9.97, 19.91], [-6.68, 9.69, 20.05], [-4.46, 10.12, 20.07], [1.76, 5.77, 19.98], [5.19, 7.89, 20.12], [-5.31, 12.32, 20.26], [-8.41, 13.95, 20.22], [-1.78, 7.81, 20.27], [0.98, 4.3, 21.49], [-7.92, 8.88, 21.78], [-8.51, 11.16, 21.77], [-5.52, 15.02, 21.86], [-10.79, 10.92, 21.93], [4.59, 6.61, 21.9], [2.32, 6.89, 21.93], [-3.85, 10.68, 22.21], [-1.32, 4.24, 22.05], [-10.14, 8.76, 22.35], [1.7, 5.26, 23.29], [5.19, 8.02, 23.58], [-7.11, 9.59, 23.83], [-8.4, 14.04, 23.6], [-7.98, 11.91, 23.86], [-1.59, 7.25, 23.68], [-5.69, 12.11, 23.86], [2.04, 3.13, 23.91], [-0.39, 5.44, 23.71], [-4.93, 9.87, 23.95], [-2.22, 13.05, 6.74], [1.25, 8.96, 6.94], [0.76, 11.08, 6.81], [-2.57, 5.98, 6.97], [-1.53, 11.01, 7.11], [-4.62, 6.6, 7.13], [-6.8, 7.08, 7.02], [-0.64, 2.02, 7.31], [-4.33, 12.98, 7.28], [-0.81, 8.77, 7.34], [-7.53, 5.41, 8.43], [-3.97, 7.93, 8.65], [2.23, 9.6, 8.72], [-5.19, 5.29, 8.71], [1.38, 11.79, 8.81], [-4.84, 16.1, 8.72], [-2.6, 3.42, 8.94], [-0.96, 11.91, 9.01], [-3.56, 14.22, 8.96], [-1.72, 1.28, 9.05], [-10.02, 8.64, 10.36], [-4.85, 6.73, 10.48], [-7.18, 6.54, 10.44], [-3.56, 11.09, 10.62], [-4.63, 13.13, 10.7], [1.54, 8.75, 10.71], [-2.62, 6.42, 10.76], [1.0, 10.97, 10.93], [-1.34, 10.79, 10.92], [3.84, 8.83, 11.01], [-10.63, 7.52, 12.3], [-2.6, 3.27, 12.37], [-5.18, 5.64, 12.38], [-3.58, 14.07, 12.46], [-7.54, 5.74, 12.53], [-1.35, 1.37, 12.53], [-1.01, 12.25, 12.61], [-8.43, 7.94, 12.69], [-2.24, 9.57, 12.7], [-4.83, 3.42, 12.77], [-5.33, 8.74, 14.11], [-1.74, 4.51, 14.19], [-5.45, 15.55, 14.2], [0.74, 10.62, 14.33], [-4.64, 6.56, 14.43], [-1.55, 10.94, 14.43], [-3.83, 11.25, 14.52], [-6.93, 6.32, 14.65], [-7.54, 8.61, 14.67], [-3.95, 4.38, 14.75], [-1.35, 0.96, 16.09], [-0.86, 12.3, 16.16], [-3.95, 13.94, 16.17], [-2.08, 9.63, 16.25], [-4.83, 16.13, 16.32], [1.35, 11.76, 16.32], [-8.79, 7.81, 16.39], [-4.1, 7.49, 16.48], [2.6, 9.86, 16.49], [-7.93, 5.61, 16.56], [-3.83, 4.3, 17.9], [-1.74, 11.07, 17.98], [-1.01, 2.14, 17.99], [-6.68, 6.7, 18.12], [1.55, 8.75, 18.22], [-4.64, 13.13, 18.22], [0.49, 10.8, 18.31], [-5.18, 15.36, 18.44], [-4.45, 6.43, 18.46], [-2.35, 13.2, 18.54], [-4.44, 3.15, 19.81], [-8.79, 7.66, 19.97], [-2.12, 10.01, 19.94], [2.62, 9.7, 19.98], [-1.35, 1.36, 20.05], [-7.53, 5.74, 20.1], [-4.12, 7.88, 20.18], [-2.22, 3.53, 20.16], [-5.32, 5.2, 20.26], [-4.84, 16.54, 20.27], [-2.22, 13.1, 21.71], [1.33, 8.88, 21.65], [0.66, 11.13, 21.63], [-2.35, 6.26, 21.82], [-1.57, 10.91, 21.95], [-4.65, 6.53, 22.0], [-6.93, 6.88, 22.13], [-0.66, 1.97, 22.16], [-4.47, 13.01, 22.22], [-0.87, 8.73, 22.34], [-1.36, 13.95, 23.66], [-3.84, 7.82, 23.75], [2.3, 9.57, 23.48], [-5.26, 5.14, 23.66], [1.4, 11.71, 23.65], [-4.98, 16.21, 23.69], [-2.71, 3.38, 23.4], [-0.95, 11.71, 23.97], [-3.63, 14.42, 23.92], [-1.93, 1.37, 23.87], [0.33, 3.21, 49.26], [-8.44, 12.66, 48.54], [1.88, 5.38, 46.37], [-9.98, 10.49, 46.25], [0.33, 3.2, 46.71], [-8.44, 12.67, 43.84], [0.32, 3.19, 43.16], [-8.44, 12.67, 40.59], [0.33, 3.19, 39.91], [-9.99, 10.48, 37.59], [1.87, 5.38, 37.59], [-8.44, 12.67, 37.59], [0.32, 3.19, 35.27], [-8.44, 12.67, 34.59], [0.33, 3.19, 32.02], [-8.44, 12.67, 31.34], [1.85, 5.46, 29.03], [-10.0, 10.5, 29.09], [0.34, 3.22, 28.76], [-8.39, 12.58, 26.82], [0.56, 3.36, 25.99], [-7.92, 9.05, 49.26], [-4.32, 9.74, 48.54], [-6.37, 11.22, 46.37], [-5.86, 7.57, 46.25], [-7.92, 9.03, 46.71], [-4.32, 9.75, 43.84], [-7.92, 9.03, 43.16], [-4.31, 9.75, 40.59], [-7.92, 9.02, 39.91], [-5.86, 7.57, 37.59], [-6.38, 11.21, 37.59], [-4.31, 9.76, 37.59], [-7.93, 9.02, 35.27], [-4.32, 9.75, 34.59], [-7.92, 9.03, 32.02], [-4.31, 9.75, 31.34], [-6.38, 11.22, 29.05], [-5.82, 7.58, 29.08], [-7.94, 9.0, 28.93], [-4.29, 9.84, 26.77], [-8.05, 8.83, 26.14], [-3.79, 6.13, 49.26], [-0.19, 6.83, 48.54], [-2.25, 8.3, 46.37], [-1.74, 4.66, 46.25], [-3.79, 6.11, 46.71], [-0.19, 6.84, 43.84], [-3.8, 6.11, 43.16], [-0.19, 6.84, 40.59], [-3.8, 6.11, 39.91], [-1.74, 4.65, 37.59], [-2.25, 8.3, 37.59], [-0.19, 6.84, 37.59], [-3.8, 6.11, 35.27], [-0.19, 6.84, 34.59], [-3.8, 6.11, 32.02], [-0.19, 6.84, 31.34], [-2.21, 8.25, 29.07], [-1.77, 4.68, 28.76], [-3.81, 6.09, 29.3], [-0.24, 7.02, 26.57], [-4.28, 6.15, 25.76], [3.43, 7.59, 49.26], [-11.53, 8.28, 48.54], [-1.22, 1.01, 46.37], [-6.89, 14.86, 46.25], [3.43, 7.57, 46.71], [-11.54, 8.29, 43.84], [3.42, 7.57, 43.16], [-11.53, 8.3, 40.59], [3.42, 7.56, 39.91], [-6.89, 14.86, 37.59], [-1.22, 1.0, 37.59], [-11.53, 8.3, 37.59], [3.42, 7.56, 35.27], [-11.53, 8.3, 34.59], [3.42, 7.57, 32.02], [-11.53, 8.29, 31.34], [-1.26, 1.01, 28.88], [-6.89, 14.86, 29.01], [3.43, 7.56, 29.31], [-11.52, 8.22, 26.6], [3.89, 7.02, 25.57], [-4.82, 13.42, 49.26], [-7.41, 5.37, 48.54], [-9.47, 6.84, 46.37], [-2.77, 11.95, 46.25], [-4.82, 13.41, 46.71], [-7.41, 5.38, 43.84], [-4.83, 13.4, 43.16], [-7.41, 5.38, 40.59], [-4.83, 13.4, 39.91], [-2.77, 11.94, 37.59], [-9.47, 6.84, 37.59], [-7.41, 5.38, 37.59], [-4.83, 13.4, 35.27], [-7.41, 5.38, 34.59], [-4.83, 13.4, 32.02], [-7.41, 5.38, 31.34], [-9.49, 6.82, 29.08], [-2.76, 11.96, 29.15], [-4.83, 13.4, 29.3], [-7.4, 5.44, 26.76], [-4.7, 13.25, 25.96], [-0.7, 10.51, 49.26], [-3.28, 2.45, 48.54], [-5.34, 3.92, 46.37], [1.36, 9.03, 46.25], [-0.7, 10.49, 46.71], [-3.29, 2.46, 43.84], [-0.71, 10.48, 43.16], [-3.28, 2.46, 40.59], [-0.7, 10.48, 39.91], [1.36, 9.03, 37.59], [-5.35, 3.92, 37.59], [-3.28, 2.46, 37.59], [-0.71, 10.48, 35.27], [-3.28, 2.46, 34.59], [-0.71, 10.48, 32.02], [-3.28, 2.46, 31.34], [-5.28, 3.89, 29.06], [1.41, 9.02, 28.76], [-0.69, 10.48, 29.15], [-3.29, 2.43, 26.6], [-1.02, 10.53, 26.15]], "relaxed_positions_A": [[0.88, 4.3, 6.74], [-8.03, 8.96, 6.94], [-8.52, 11.08, 6.81], [-5.66, 14.73, 6.97], [1.56, 2.26, 7.11], [4.66, 6.6, 7.13], [2.48, 7.08, 7.02], [-3.74, 10.77, 7.31], [-1.24, 4.23, 7.28], [-10.09, 8.77, 7.34], [1.75, 5.41, 8.43], [5.31, 7.93, 8.65], [-7.05, 9.6, 8.72], [-8.29, 14.04, 8.71], [-7.91, 11.79, 8.81], [-1.75, 7.35, 8.72], [-5.69, 12.17, 8.94], [2.13, 3.16, 9.01], [-0.47, 5.47, 8.96], [-4.81, 10.03, 9.05], [-0.74, 8.64, 10.36], [4.43, 6.73, 10.48], [2.1, 6.54, 10.44], [-0.47, 2.34, 10.62], [-1.54, 4.38, 10.7], [-7.74, 8.75, 10.71], [-5.71, 15.17, 10.76], [-8.28, 10.97, 10.93], [-10.62, 10.79, 10.92], [-5.44, 8.83, 11.01], [-1.35, 7.52, 12.3], [-5.7, 12.02, 12.37], [-8.27, 14.39, 12.38], [-0.49, 5.32, 12.46], [1.74, 5.74, 12.53], [-4.45, 10.12, 12.53], [2.08, 3.5, 12.61], [0.86, 7.94, 12.69], [-11.52, 9.57, 12.7], [-7.93, 12.17, 12.77], [3.95, 8.74, 14.11], [-4.83, 13.26, 14.19], [-2.35, 6.8, 14.2], [-8.54, 10.62, 14.33], [-7.73, 15.31, 14.43], [1.55, 2.19, 14.43], [-0.74, 2.5, 14.52], [2.35, 6.32, 14.65], [1.74, 8.61, 14.67], [-7.04, 13.13, 14.75], [-4.45, 9.71, 16.09], [2.24, 3.55, 16.16], [-0.86, 5.19, 16.17], [-11.36, 9.63, 16.25], [-1.74, 7.38, 16.32], [-7.93, 11.76, 16.32], [0.49, 7.81, 16.39], [5.18, 7.49, 16.48], [-6.68, 9.86, 16.49], [1.35, 5.61, 16.56], [-6.93, 13.05, 17.9], [1.35, 2.32, 17.98], [-4.1, 10.89, 17.99], [2.6, 6.7, 18.12], [-7.73, 8.75, 18.22], [-1.55, 4.38, 18.22], [-8.79, 10.8, 18.31], [-2.08, 6.61, 18.44], [-7.54, 15.18, 18.46], [0.74, 4.45, 18.54], [-7.54, 11.89, 19.9], [0.45, 7.65, 19.91], [-11.34, 9.98, 19.95], [-6.68, 9.69, 20.08], [-4.45, 10.12, 20.12], [1.76, 5.77, 20.04], [5.19, 7.88, 20.14], [-5.32, 12.33, 20.29], [-8.42, 13.95, 20.25], [-1.77, 7.8, 20.34], [0.97, 4.32, 21.58], [-7.9, 8.88, 21.86], [-8.49, 11.17, 21.85], [-5.5, 15.02, 21.93], [-10.78, 10.92, 22.01], [4.59, 6.61, 21.98], [2.32, 6.88, 21.99], [-3.87, 10.65, 22.28], [-1.33, 4.24, 22.12], [-10.13, 8.74, 22.41], [1.71, 5.28, 23.41], [5.2, 8.0, 23.67], [-7.14, 9.56, 23.96], [-8.37, 14.04, 23.7], [-7.98, 11.9, 24.02], [-1.6, 7.25, 23.84], [-5.68, 12.09, 23.99], [1.99, 3.13, 24.02], [-0.42, 5.39, 23.87], [-4.95, 9.85, 24.08], [-2.22, 13.05, 6.74], [1.25, 8.96, 6.94], [0.76, 11.08, 6.81], [-2.57, 5.98, 6.97], [-1.53, 11.01, 7.11], [-4.62, 6.6, 7.13], [-6.8, 7.08, 7.02], [-0.64, 2.02, 7.31], [-4.33, 12.98, 7.28], [-0.81, 8.77, 7.34], [-7.53, 5.41, 8.43], [-3.97, 7.93, 8.65], [2.23, 9.6, 8.72], [-5.19, 5.29, 8.71], [1.38, 11.79, 8.81], [-4.84, 16.1, 8.72], [-2.6, 3.42, 8.94], [-0.96, 11.91, 9.01], [-3.56, 14.22, 8.96], [-1.72, 1.28, 9.05], [-10.02, 8.64, 10.36], [-4.85, 6.73, 10.48], [-7.18, 6.54, 10.44], [-3.56, 11.09, 10.62], [-4.63, 13.13, 10.7], [1.54, 8.75, 10.71], [-2.62, 6.42, 10.76], [1.0, 10.97, 10.93], [-1.34, 10.79, 10.92], [3.84, 8.83, 11.01], [-10.63, 7.52, 12.3], [-2.6, 3.27, 12.37], [-5.18, 5.64, 12.38], [-3.58, 14.07, 12.46], [-7.54, 5.74, 12.53], [-1.35, 1.37, 12.53], [-1.01, 12.25, 12.61], [-8.43, 7.94, 12.69], [-2.24, 9.57, 12.7], [-4.83, 3.42, 12.77], [-5.33, 8.74, 14.11], [-1.74, 4.51, 14.19], [-5.45, 15.55, 14.2], [0.74, 10.62, 14.33], [-4.64, 6.56, 14.43], [-1.55, 10.94, 14.43], [-3.83, 11.25, 14.52], [-6.93, 6.32, 14.65], [-7.54, 8.61, 14.67], [-3.95, 4.38, 14.75], [-1.35, 0.96, 16.09], [-0.86, 12.3, 16.16], [-3.95, 13.94, 16.17], [-2.08, 9.63, 16.25], [-4.83, 16.13, 16.32], [1.35, 11.76, 16.32], [-8.79, 7.81, 16.39], [-4.1, 7.49, 16.48], [2.6, 9.86, 16.49], [-7.93, 5.61, 16.56], [-3.83, 4.3, 17.9], [-1.74, 11.07, 17.98], [-1.01, 2.14, 17.99], [-6.68, 6.7, 18.12], [1.55, 8.75, 18.22], [-4.64, 13.13, 18.22], [0.49, 10.8, 18.31], [-5.18, 15.36, 18.44], [-4.45, 6.43, 18.46], [-2.35, 13.2, 18.54], [-4.45, 3.14, 19.87], [-8.77, 7.65, 20.0], [-2.1, 10.01, 19.98], [2.62, 9.69, 20.02], [-1.34, 1.36, 20.1], [-7.53, 5.73, 20.17], [-4.12, 7.87, 20.21], [-2.23, 3.54, 20.19], [-5.33, 5.2, 20.29], [-4.83, 16.53, 20.33], [-2.23, 13.09, 21.79], [1.34, 8.89, 21.73], [0.68, 11.13, 21.74], [-2.34, 6.27, 21.91], [-1.58, 10.91, 22.05], [-4.65, 6.51, 22.1], [-6.93, 6.86, 22.2], [-0.67, 1.95, 22.22], [-4.48, 12.99, 22.33], [-0.85, 8.71, 22.42], [-1.37, 13.96, 23.79], [-3.84, 7.8, 23.87], [2.34, 9.51, 23.6], [-5.24, 5.12, 23.78], [1.39, 11.68, 23.82], [-4.98, 16.21, 23.81], [-2.71, 3.36, 23.48], [-0.99, 11.7, 24.09], [-3.66, 14.39, 24.04], [-1.88, 1.36, 24.02], [0.32, 3.26, 49.35], [-8.46, 12.71, 48.63], [1.86, 5.43, 46.46], [-10.0, 10.54, 46.34], [0.31, 3.25, 46.8], [-8.46, 12.72, 43.93], [0.31, 3.24, 43.25], [-8.46, 12.72, 40.68], [0.31, 3.24, 40.0], [-10.0, 10.53, 37.68], [1.85, 5.43, 37.68], [-8.46, 12.72, 37.68], [0.3, 3.24, 35.36], [-8.46, 12.72, 34.68], [0.31, 3.24, 32.11], [-8.46, 12.72, 31.43], [1.84, 5.51, 29.14], [-10.01, 10.59, 29.17], [0.31, 3.28, 28.86], [-8.42, 12.64, 26.93], [0.42, 3.52, 26.09], [-7.93, 9.1, 49.35], [-4.33, 9.79, 48.63], [-6.39, 11.27, 46.46], [-5.88, 7.62, 46.34], [-7.94, 9.08, 46.8], [-4.34, 9.8, 43.93], [-7.94, 9.08, 43.25], [-4.33, 9.8, 40.68], [-7.94, 9.07, 40.0], [-5.88, 7.62, 37.68], [-6.4, 11.26, 37.68], [-4.33, 9.81, 37.68], [-7.95, 9.07, 35.36], [-4.33, 9.81, 34.68], [-7.94, 9.08, 32.11], [-4.33, 9.8, 31.43], [-6.4, 11.26, 29.15], [-5.85, 7.64, 29.18], [-7.98, 9.04, 29.03], [-4.29, 9.89, 26.9], [-8.12, 8.83, 26.27], [-3.81, 6.18, 49.35], [-0.21, 6.88, 48.63], [-2.27, 8.35, 46.46], [-1.75, 4.71, 46.34], [-3.81, 6.17, 46.8], [-0.21, 6.89, 43.93], [-3.82, 6.16, 43.25], [-0.21, 6.89, 40.68], [-3.81, 6.16, 40.0], [-1.75, 4.7, 37.68], [-2.27, 8.35, 37.68], [-0.21, 6.89, 37.68], [-3.82, 6.16, 35.36], [-0.21, 6.89, 34.68], [-3.82, 6.16, 32.11], [-0.21, 6.89, 31.43], [-2.23, 8.3, 29.18], [-1.78, 4.73, 28.94], [-3.84, 6.14, 29.34], [-0.24, 7.08, 26.7], [-4.27, 6.12, 25.91], [3.41, 7.64, 49.35], [-11.55, 8.34, 48.63], [-1.24, 1.06, 46.46], [-6.91, 14.92, 46.34], [3.41, 7.62, 46.8], [-11.56, 8.34, 43.93], [3.4, 7.62, 43.25], [-11.55, 8.35, 40.68], [3.4, 7.62, 40.0], [-6.91, 14.91, 37.68], [-1.24, 1.05, 37.68], [-11.55, 8.35, 37.68], [3.4, 7.61, 35.36], [-11.55, 8.35, 34.68], [3.4, 7.62, 32.11], [-11.55, 8.34, 31.43], [-1.25, 1.05, 28.99], [-6.91, 14.9, 29.13], [3.42, 7.61, 29.37], [-11.54, 8.26, 26.71], [3.88, 7.03, 25.69], [-4.84, 13.47, 49.35], [-7.43, 5.42, 48.63], [-9.49, 6.89, 46.46], [-2.78, 12.0, 46.34], [-4.84, 13.46, 46.8], [-7.43, 5.43, 43.93], [-4.85, 13.45, 43.25], [-7.43, 5.43, 40.68], [-4.85, 13.45, 40.0], [-2.79, 11.99, 37.68], [-9.49, 6.89, 37.68], [-7.43, 5.43, 37.68], [-4.85, 13.45, 35.36], [-7.43, 5.43, 34.68], [-4.85, 13.45, 32.11], [-7.42, 5.43, 31.43], [-9.52, 6.87, 29.19], [-2.77, 12.02, 29.28], [-4.86, 13.43, 29.34], [-7.43, 5.51, 26.86], [-4.73, 13.26, 26.11], [-0.72, 10.56, 49.35], [-3.3, 2.5, 48.63], [-5.36, 3.97, 46.46], [1.34, 9.08, 46.34], [-0.72, 10.54, 46.8], [-3.31, 2.51, 43.93], [-0.72, 10.53, 43.25], [-3.3, 2.51, 40.68], [-0.72, 10.53, 40.0], [1.34, 9.08, 37.68], [-5.36, 3.97, 37.68], [-3.3, 2.51, 37.68], [-0.73, 10.53, 35.36], [-3.3, 2.51, 34.68], [-0.72, 10.53, 32.11], [-3.3, 2.51, 31.43], [-5.32, 3.95, 29.16], [1.42, 9.09, 28.87], [-0.72, 10.52, 29.16], [-3.3, 2.55, 26.71], [-1.03, 10.52, 26.31]], "largest_force_eV_per_A": 0.022}, "run_times": ["structure search with the learned potential PET-MAD and D3 (326 atoms): 692 s on 16 vCPUs (AMD EPYC).", "r²SCAN+rVV10 potentials and edges of a bulk crystal in our DFT code (40 atoms): 15 s on 16 vCPUs (AMD EPYC).", "HSE06 band edges of a bulk crystal in our DFT code (40 atoms): 206 s on 60 vCPUs (AMD EPYC).", "r²SCAN+rVV10 potentials and edges of a bulk crystal in our DFT code (7 atoms): 6 s on 16 vCPUs (AMD EPYC).", "HSE06 band edges of a bulk crystal in our DFT code (7 atoms): 10 s on 16 vCPUs (AMD EPYC).", "r²SCAN+rVV10 relaxation of a slab in our DFT code, 4 runs (326 atoms): 4,170 to 6,762 s each on 60 vCPUs (Intel Xeon).", "r²SCAN+rVV10 single point of a slab in our DFT code, 2 runs (326 atoms): 991 to 1,266 s each on 60 vCPUs (AMD EPYC, Intel Xeon).", "r²SCAN+rVV10 relaxation of a slab in our DFT code, 2 runs (200 atoms): 1,899 to 1,912 s each on 16 vCPUs (AMD EPYC).", "r²SCAN+rVV10 single point of a slab in our DFT code, 2 runs (200 atoms): 418 to 447 s each on 16 vCPUs (AMD EPYC).", "r²SCAN+rVV10 relaxation of a slab in our DFT code (126 atoms): 237 s on 16 vCPUs (AMD EPYC).", "r²SCAN+rVV10 single point of a slab in our DFT code (126 atoms): 118 s on 16 vCPUs (AMD EPYC)."]}